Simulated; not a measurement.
{"series": "Thermal ALD on W(110) with CO", "what_changes": "the metal's precursor", "about": "These values are gathered from the members' own records, and the series may have further members that aren't given here. A pair of members is compared in the methods that have both. The methods disagree on it if two put it in opposite orders, each by more than any stated margin, and it's otherwise too close to tell if one is within that margin. Signs are counted likewise. A percentage is null where the mean size is within the margin. Agreement between methods doesn't show that they're right.", "quantities": [{"quantity": "the lowest temperature at which the film grows, limited or not, in K", "methods_and_checks": ["Our own mean-field simulations of thermal ALD on one face of the film, every 25 °C from 50 to 650 °C, with rate constants from plane-wave DFT: rev-vdW-DF2's structures and vibrations, and each functional's single points. Doses are 10 Pa of the precursor for 2 s and 100 Pa of each co-reactant for 10 s. optB88-vdW is close kin to rev-vdW-DF2, and RPBE has no dispersion, which can give a molecule a false barrier to landing. The model has only the film's own surface and buries free carbon only where a quantity says so, so it can miss the decomposition that ends a real window. It assumes that by-products never return, so that an uphill cycle can run, that a dose of Si or B limits itself, and that just one layer of a compound film can react in a cycle, and mixes freely. It also assumes that H and a co-reactant's own species don't crowd the precursor's, though in DFT's layers they do. Many windows rest on that, so a note gives rev-vdW-DF2's value with shared crowding where it differs. Each cycle has its own list of steps, whose choice can change a carbon-bearing precursor's growth hundreds of times, and decide whether there is any. A full layer can jam, since a step's products need their whole size in it, which can give a false lack of growth. Growth can be very sensitive to those sizes: making one residue 7% smaller cut one cycle's a hundredfold, and giving fragments that differ only in H their own sizes, in place of one, moved some onsets by over 200 K, in several functionals alike. Growth counts as the film's where it's near its composition, the precursor doesn't go on depositing with its residues, and no one foreign solid stays favoured, with over one atom a nm² of its foreign elements on the face, through all the doses (in unlimited growth, the precursor's) of the last cycle, or of most of the last ones where they swing. One usually is after some dose, so a real film may be impure. Growth doesn't count as self-limited where a longer dose of the precursor, or of a co-reactant with Al or Zn, was found to raise the deposit steeply, to several layers. All four functionals put every checked deposition from a halide, a carbonyl or RuO4 too far uphill, by about half of its enthalpy's mean size, so a lack of growth, or etching, may be false even where they agree. This model missed our pass mark against published processes (70% of each outcome right, and temperatures within 50 K, better than guessing their median and 75% in order). So did an earlier version, whose cases guided its changes. It ran at its own doses, on flat faces, and is fitted to no case, but wasn't built blind to any. Growth counted, self-limited or not, at any temperature that the paper tried, unless one foreign solid stayed favoured. The figures are rev-vdW-DF2's. Its new cases are too few for a pass. Of 6 processes that grew the metal, it grew it in 3, but all of those are just old cases with one more dose. In 6 that grew an oxide or a nitride, it grew no metal, but nothing else either. For 7 precursors, its temperatures of decomposition were a mean 219 K from the published ones (42% of the absolute temperature; +162 K with its sign), or 120 K (23%; +40 K) if their carbon can become graphite, against 85 K for guessing their median. Many of the published ones are only upper bounds, and one is disputed. On the old cases, which are no test of the changes, it grew the metal in 19 of the 24 that did (RPBE in 4, and rev-vdW-DF2 in 2 if every adsorbate crowds every other), and wrongly in 3 of the 11 that didn't. It was off by 78 K (16%; +58 K) in 18 lowest reported temperatures of growth, against 47 K for guessing, and by 267 K (50%; +255 K) in 8 of decomposition, or 126 K (24%; +37 K) with graphite, against 86 K. Temperatures outside 50 to 650 °C count as those ends, and without graphite 9 of the 15 precursors didn't decompose below 650 °C. Most of the processes that grew the metal burn the ligands of Ru, Rh or Ir, and none confirms the model's growth from a chloride, or of a silicide or an aluminide. The model also missed our pass mark on published processes for Co, Cu, Ni, Pt, W and four nitrides, with no silicide or aluminide among them. They were listed beforehand, but the model was then changed after runs on closely related cycles, and a few weren't calculated. In rev-vdW-DF2 it grew the metal in 13 of 15 that did (7 if every adsorbate crowds every other, and 4 in RPBE), though two of those were only a Cu precursor's own decomposition. The count stayed at 13 until more of nitrogen's steps were added, which made it 14, but that came after these results had been seen, so the gain is no test. It grew the metal in just 2 of 12 more that had been set aside as poorer tests. It grew a conducting nitride in 2 of 10 that did, and only from 450 °C. Of 28 that gave an oxide, another nitride or nothing, it wrongly grew the conductor in 11 (4 with that crowding), and nothing in 14. With O₂ or O₃ as the only co-reactant, all 12 processes of Co, Cu, Ni and W really gave oxides, but it gave the metal in 7. It was off by a mean 122 K (23% of the absolute temperature; +89 K with its sign) in 11 lowest reported temperatures of growth, most of all on the nitrides, against 79 K for guessing their median. In 11 temperatures of decomposition, many only bounds and none on Cu or Ni, it was off by 264 K (51%; +264 K), or 135 K (26%; +84 K) with graphite, against 66 K. Those figures count as 650 °C the 2 that didn't grow below that, and the 7 that didn't decompose (1 with graphite)."], "members": [{"member": "WO2Cl2", "note": "The cycles already deposit from 773 K in rev-vdW-DF2 (solid C), 873 K in r²SCAN+rVV10 (solid C), 748 K in optB88-vdW (solid C) and 748 K in RPBE (solid WC), and only the favouring of that solid keeps this from counting. How much of it would form wasn't calculated. In rev-vdW-DF2 WO2Cl2's dose is over 10,000 times its vapour pressure at 50 °C, so it would probably just condense there. The model doesn't let it, so any growth there may be false. Near or below the simulated amounts of O*, DFT's layers rebuild the face or react, so their saturation is unsure, and a real face may go on reacting.", "rev-vdW-DF2": 848.0, "r²SCAN+rVV10": 923.0, "optB88-vdW": 798.0, "RPBE": 773.0}, {"member": "WOCl4", "note": "None up to 923 K in rev-vdW-DF2, optB88-vdW and RPBE. The cycles already deposit from 848 K in rev-vdW-DF2 (solid C), and only the favouring of that solid keeps this from counting. How much of it would form wasn't calculated. WCl4 leaves as fast as its vapour pressure in the model allows at 75 °C in r²SCAN+rVV10. That rate is an upper bound, and the pressure can be several powers of ten off, so any etching, onset or end of growth there is unsure.", "r²SCAN+rVV10": 898.0}, {"member": "WOF4", "note": "None up to 923 K in r²SCAN+rVV10 and RPBE. The cycles already deposit from 823 K in rev-vdW-DF2 (solid WC), 898 K in r²SCAN+rVV10 (solid WC) and 773 K in optB88-vdW (solid C), and only the favouring of that solid keeps this from counting. How much of it would form wasn't calculated. WO2F2 leaves as fast as its vapour pressure in the model allows at 200 to 250 °C in r²SCAN+rVV10; 175 to 200 °C in optB88-vdW. That rate is an upper bound, and the pressure can be several powers of ten off, so any etching, onset or end of growth there is unsure. Near or below the simulated amounts of O*, DFT's layers rebuild the face or react, so their saturation is unsure, and a real face may go on reacting.", "rev-vdW-DF2": 898.0, "optB88-vdW": 848.0}], "agreement": {"margin": 25.0, "all methods but RPBE": {"on_each_member's_sign": {"agree": 2, "disagree": 0}, "on_each_pair's_order": {"agree": 1, "disagree": 0}}, "all methods": {"on_each_member's_sign": {"agree": 2, "disagree": 0}, "on_each_pair's_order": {"agree": 1, "disagree": 0}}, "optB88-vdW against rev-vdW-DF2": {"on_each_member's_sign": {"agree": 2, "disagree": 0}, "on_each_pair's_order": {"agree": 1, "disagree": 0}, "mean_difference": -50.0, "mean_absolute_difference_as_percent_of_the_mean_size": 5.7, "mean_absolute_difference_in_changes_between_members_as_percent_of_their_mean_size": 0.0}}}, {"quantity": "the width of the film's window of self-limited growth up to 400 °C, in K (25 for each temperature in it)", "methods_and_checks": ["Our own mean-field simulations of thermal ALD on one face of the film, every 25 °C from 50 to 650 °C, with rate constants from plane-wave DFT: rev-vdW-DF2's structures and vibrations, and each functional's single points. Doses are 10 Pa of the precursor for 2 s and 100 Pa of each co-reactant for 10 s. optB88-vdW is close kin to rev-vdW-DF2, and RPBE has no dispersion, which can give a molecule a false barrier to landing. The model has only the film's own surface and buries free carbon only where a quantity says so, so it can miss the decomposition that ends a real window. It assumes that by-products never return, so that an uphill cycle can run, that a dose of Si or B limits itself, and that just one layer of a compound film can react in a cycle, and mixes freely. It also assumes that H and a co-reactant's own species don't crowd the precursor's, though in DFT's layers they do. Many windows rest on that, so a note gives rev-vdW-DF2's value with shared crowding where it differs. Each cycle has its own list of steps, whose choice can change a carbon-bearing precursor's growth hundreds of times, and decide whether there is any. A full layer can jam, since a step's products need their whole size in it, which can give a false lack of growth. Growth can be very sensitive to those sizes: making one residue 7% smaller cut one cycle's a hundredfold, and giving fragments that differ only in H their own sizes, in place of one, moved some onsets by over 200 K, in several functionals alike. Growth counts as the film's where it's near its composition, the precursor doesn't go on depositing with its residues, and no one foreign solid stays favoured, with over one atom a nm² of its foreign elements on the face, through all the doses (in unlimited growth, the precursor's) of the last cycle, or of most of the last ones where they swing. One usually is after some dose, so a real film may be impure. Growth doesn't count as self-limited where a longer dose of the precursor, or of a co-reactant with Al or Zn, was found to raise the deposit steeply, to several layers. All four functionals put every checked deposition from a halide, a carbonyl or RuO4 too far uphill, by about half of its enthalpy's mean size, so a lack of growth, or etching, may be false even where they agree. This model missed our pass mark against published processes (70% of each outcome right, and temperatures within 50 K, better than guessing their median and 75% in order). So did an earlier version, whose cases guided its changes. It ran at its own doses, on flat faces, and is fitted to no case, but wasn't built blind to any. Growth counted, self-limited or not, at any temperature that the paper tried, unless one foreign solid stayed favoured. The figures are rev-vdW-DF2's. Its new cases are too few for a pass. Of 6 processes that grew the metal, it grew it in 3, but all of those are just old cases with one more dose. In 6 that grew an oxide or a nitride, it grew no metal, but nothing else either. For 7 precursors, its temperatures of decomposition were a mean 219 K from the published ones (42% of the absolute temperature; +162 K with its sign), or 120 K (23%; +40 K) if their carbon can become graphite, against 85 K for guessing their median. Many of the published ones are only upper bounds, and one is disputed. On the old cases, which are no test of the changes, it grew the metal in 19 of the 24 that did (RPBE in 4, and rev-vdW-DF2 in 2 if every adsorbate crowds every other), and wrongly in 3 of the 11 that didn't. It was off by 78 K (16%; +58 K) in 18 lowest reported temperatures of growth, against 47 K for guessing, and by 267 K (50%; +255 K) in 8 of decomposition, or 126 K (24%; +37 K) with graphite, against 86 K. Temperatures outside 50 to 650 °C count as those ends, and without graphite 9 of the 15 precursors didn't decompose below 650 °C. Most of the processes that grew the metal burn the ligands of Ru, Rh or Ir, and none confirms the model's growth from a chloride, or of a silicide or an aluminide. The model also missed our pass mark on published processes for Co, Cu, Ni, Pt, W and four nitrides, with no silicide or aluminide among them. They were listed beforehand, but the model was then changed after runs on closely related cycles, and a few weren't calculated. In rev-vdW-DF2 it grew the metal in 13 of 15 that did (7 if every adsorbate crowds every other, and 4 in RPBE), though two of those were only a Cu precursor's own decomposition. The count stayed at 13 until more of nitrogen's steps were added, which made it 14, but that came after these results had been seen, so the gain is no test. It grew the metal in just 2 of 12 more that had been set aside as poorer tests. It grew a conducting nitride in 2 of 10 that did, and only from 450 °C. Of 28 that gave an oxide, another nitride or nothing, it wrongly grew the conductor in 11 (4 with that crowding), and nothing in 14. With O₂ or O₃ as the only co-reactant, all 12 processes of Co, Cu, Ni and W really gave oxides, but it gave the metal in 7. It was off by a mean 122 K (23% of the absolute temperature; +89 K with its sign) in 11 lowest reported temperatures of growth, most of all on the nitrides, against 79 K for guessing their median. In 11 temperatures of decomposition, many only bounds and none on Cu or Ni, it was off by 264 K (51%; +264 K), or 135 K (26%; +84 K) with graphite, against 66 K. Those figures count as 650 °C the 2 that didn't grow below that, and the 7 that didn't decompose (1 with graphite)."], "members": [{"member": "WO2Cl2", "note": "In rev-vdW-DF2 WO2Cl2's dose is over 10,000 times its vapour pressure at 50 °C, so it would probably just condense there. The model doesn't let it, so any growth there may be false. Near or below the simulated amounts of O*, DFT's layers rebuild the face or react, so their saturation is unsure, and a real face may go on reacting.", "rev-vdW-DF2": 0.0, "r²SCAN+rVV10": 0.0, "optB88-vdW": 0.0, "RPBE": 0.0}, {"member": "WOCl4", "note": "WCl4 leaves as fast as its vapour pressure in the model allows at 75 °C in r²SCAN+rVV10. That rate is an upper bound, and the pressure can be several powers of ten off, so any etching, onset or end of growth there is unsure.", "rev-vdW-DF2": 0.0, "r²SCAN+rVV10": 0.0, "optB88-vdW": 0.0, "RPBE": 0.0}, {"member": "WOF4", "note": "WO2F2 leaves as fast as its vapour pressure in the model allows at 200 to 250 °C in r²SCAN+rVV10; 175 to 200 °C in optB88-vdW. That rate is an upper bound, and the pressure can be several powers of ten off, so any etching, onset or end of growth there is unsure. Near or below the simulated amounts of O*, DFT's layers rebuild the face or react, so their saturation is unsure, and a real face may go on reacting.", "rev-vdW-DF2": 0.0, "r²SCAN+rVV10": 0.0, "optB88-vdW": 0.0, "RPBE": 0.0}], "agreement": {"margin": 25.0, "all methods but RPBE": {"on_each_member's_sign": {"agree": 0, "disagree": 0, "too_close_to_tell": 3}, "on_each_pair's_order": {"agree": 0, "disagree": 0, "too_close_to_tell": 3}}, "all methods": {"on_each_member's_sign": {"agree": 0, "disagree": 0, "too_close_to_tell": 3}, "on_each_pair's_order": {"agree": 0, "disagree": 0, "too_close_to_tell": 3}}, "r²SCAN+rVV10 against rev-vdW-DF2": {"on_each_member's_sign": {"agree": 0, "disagree": 0, "too_close_to_tell": 3}, "on_each_pair's_order": {"agree": 0, "disagree": 0, "too_close_to_tell": 3}, "mean_difference": 0.0, "mean_absolute_difference_as_percent_of_the_mean_size": null, "mean_absolute_difference_in_changes_between_members_as_percent_of_their_mean_size": null}, "optB88-vdW against rev-vdW-DF2": {"on_each_member's_sign": {"agree": 0, "disagree": 0, "too_close_to_tell": 3}, "on_each_pair's_order": {"agree": 0, "disagree": 0, "too_close_to_tell": 3}, "mean_difference": 0.0, "mean_absolute_difference_as_percent_of_the_mean_size": null, "mean_absolute_difference_in_changes_between_members_as_percent_of_their_mean_size": null}, "RPBE against rev-vdW-DF2": {"on_each_member's_sign": {"agree": 0, "disagree": 0, "too_close_to_tell": 3}, "on_each_pair's_order": {"agree": 0, "disagree": 0, "too_close_to_tell": 3}, "mean_difference": 0.0, "mean_absolute_difference_as_percent_of_the_mean_size": null, "mean_absolute_difference_in_changes_between_members_as_percent_of_their_mean_size": null}}}]}